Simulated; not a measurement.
{"series": "Diffusion of N as an interstitial along grain boundaries of WSi2 (C11b)", "what_changes": "the boundary", "about": "These values are gathered from the members' own records, and the series may have further members that aren't given here. A pair of members is compared in the methods that have both. The methods disagree on it if two put it in opposite orders, each by more than any stated margin, and it's otherwise too close to tell if one is within that margin. Signs are counted likewise. A percentage is null where the mean size is within the margin. Agreement between methods doesn't show that they're right.", "quantities": [{"quantity": "migration barrier in the easiest direction, in eV", "methods_and_checks": ["r²SCAN forms and saddles in the DFT code, from a learned potential's search, with the other methods as single points on those structures, scaled to their own lattices. They're at 0 K, with one defect in a small periodic cell. Each migration barrier counts from the lowest state in its own cell, so a boundary that binds the mover can have a higher one than the crystal and still carry more. A migration barrier leaves out the cost of forming the defect. Antisites weren't sought beside a guest, while one of the host's own defects stands for any small group that was found with that atom less or more. Too few measurements could be compared to pass or fail our migration barriers in conducting compounds. The mean error of r²SCAN was 1.56 eV for 3 loosely measured activation energies of guests in films of TiN (205% of their size, with all of ours too high). Such measurements disagree widely, and a film may have open gaps between its grains."], "members": [{"member": "(103)[010] symmetric tilt boundary", "r²SCAN": 0.79, "PBEsol": 0.9, "RPBE": 0.78}, {"member": "(211) twin boundary", "r²SCAN": 1.21, "PBEsol": 1.11, "RPBE": 1.13}, {"member": "(112)[1-10] symmetric tilt boundary", "r²SCAN": 0.93, "PBEsol": 0.95, "RPBE": 0.95}, {"member": "(114)[1-10] symmetric tilt boundary", "r²SCAN": 1.75, "PBEsol": 1.66, "RPBE": 1.49}], "agreement": {"margin": 0.05, "all methods": {"on_each_member's_sign": {"agree": 4, "disagree": 0}, "on_each_pair's_order": {"agree": 5, "disagree": 0, "too_close_to_tell": 1}}, "PBEsol against r²SCAN": {"on_each_member's_sign": {"agree": 4, "disagree": 0}, "on_each_pair's_order": {"agree": 5, "disagree": 0, "too_close_to_tell": 1}, "mean_difference": -0.015, "mean_absolute_difference_as_percent_of_the_mean_size": 6.8, "mean_absolute_difference_in_changes_between_members_as_percent_of_their_mean_size": 23.4}, "RPBE against r²SCAN": {"on_each_member's_sign": {"agree": 4, "disagree": 0}, "on_each_pair's_order": {"agree": 6, "disagree": 0}, "mean_difference": -0.0825, "mean_absolute_difference_as_percent_of_the_mean_size": 7.9, "mean_absolute_difference_in_changes_between_members_as_percent_of_their_mean_size": 28.8}}}, {"quantity": "segregation energy of the lowest state, in eV (negative where it's bound)", "methods_and_checks": ["r²SCAN forms and saddles in the DFT code, from a learned potential's search, with the other methods as single points on those structures, scaled to their own lattices. They're at 0 K, with one defect in a small periodic cell. Each migration barrier counts from the lowest state in its own cell, so a boundary that binds the mover can have a higher one than the crystal and still carry more. A migration barrier leaves out the cost of forming the defect. Antisites weren't sought beside a guest, while one of the host's own defects stands for any small group that was found with that atom less or more. Too few measurements could be compared to pass or fail our migration barriers in conducting compounds. The mean error of r²SCAN was 1.56 eV for 3 loosely measured activation energies of guests in films of TiN (205% of their size, with all of ours too high). Such measurements disagree widely, and a film may have open gaps between its grains. The perfect crystal's energy, from which a segregation energy counts, is corrected to a cell of 432 sites, by a method's own change there, or else by that of r²SCAN (or RPBE, for RPBE+D4). In MoSi2 and WSi2 a defect's energy can converge slowly with the cell's size. So a weak binding's sign may differ at a lower coverage. "], "members": [{"member": "(103)[010] symmetric tilt boundary", "r²SCAN": -1.43, "PBEsol": -1.37, "RPBE": -1.29}, {"member": "(211) twin boundary", "r²SCAN": -2.25, "PBEsol": -1.78, "RPBE": -1.82}, {"member": "(112)[1-10] symmetric tilt boundary", "r²SCAN": -1.47, "PBEsol": -1.32, "RPBE": -1.28}, {"member": "(114)[1-10] symmetric tilt boundary", "r²SCAN": -2.56, "PBEsol": -2.24, "RPBE": -2.1}], "agreement": {"margin": 0.05, "all methods": {"on_each_member's_sign": {"agree": 4, "disagree": 0}, "on_each_pair's_order": {"agree": 5, "disagree": 0, "too_close_to_tell": 1}}, "PBEsol against r²SCAN": {"on_each_member's_sign": {"agree": 4, "disagree": 0}, "on_each_pair's_order": {"agree": 5, "disagree": 0, "too_close_to_tell": 1}, "mean_difference": 0.25, "mean_absolute_difference_as_percent_of_the_mean_size": 13.0, "mean_absolute_difference_in_changes_between_members_as_percent_of_their_mean_size": 33.6}, "RPBE against r²SCAN": {"on_each_member's_sign": {"agree": 4, "disagree": 0}, "on_each_pair's_order": {"agree": 5, "disagree": 0, "too_close_to_tell": 1}, "mean_difference": 0.305, "mean_absolute_difference_as_percent_of_the_mean_size": 15.8, "mean_absolute_difference_in_changes_between_members_as_percent_of_their_mean_size": 28.8}}}, {"quantity": "migration barrier in the easiest direction less the perfect crystal's, in eV", "methods_and_checks": ["r²SCAN forms and saddles in the DFT code, from a learned potential's search, with the other methods as single points on those structures, scaled to their own lattices. They're at 0 K, with one defect in a small periodic cell. Each migration barrier counts from the lowest state in its own cell, so a boundary that binds the mover can have a higher one than the crystal and still carry more. A migration barrier leaves out the cost of forming the defect. Antisites weren't sought beside a guest, while one of the host's own defects stands for any small group that was found with that atom less or more. Too few measurements could be compared to pass or fail our migration barriers in conducting compounds. The mean error of r²SCAN was 1.56 eV for 3 loosely measured activation energies of guests in films of TiN (205% of their size, with all of ours too high). Such measurements disagree widely, and a film may have open gaps between its grains."], "members": [{"member": "(103)[010] symmetric tilt boundary", "r²SCAN": -0.1, "PBEsol": 0.05, "RPBE": -0.03}, {"member": "(211) twin boundary", "r²SCAN": 0.32, "PBEsol": 0.25, "RPBE": 0.32}, {"member": "(112)[1-10] symmetric tilt boundary", "r²SCAN": 0.05, "PBEsol": 0.1, "RPBE": 0.13}, {"member": "(114)[1-10] symmetric tilt boundary", "r²SCAN": 0.86, "PBEsol": 0.8, "RPBE": 0.68}], "agreement": {"margin": 0.05, "all methods": {"on_each_member's_sign": {"agree": 2, "disagree": 0, "too_close_to_tell": 2}, "on_each_pair's_order": {"agree": 5, "disagree": 0, "too_close_to_tell": 1}}, "PBEsol against r²SCAN": {"on_each_member's_sign": {"agree": 2, "disagree": 0, "too_close_to_tell": 2}, "on_each_pair's_order": {"agree": 5, "disagree": 0, "too_close_to_tell": 1}, "mean_difference": 0.0175, "mean_absolute_difference_as_percent_of_the_mean_size": 24.8, "mean_absolute_difference_in_changes_between_members_as_percent_of_their_mean_size": 24.4}, "RPBE against r²SCAN": {"on_each_member's_sign": {"agree": 2, "disagree": 0, "too_close_to_tell": 2}, "on_each_pair's_order": {"agree": 6, "disagree": 0}, "mean_difference": -0.0075, "mean_absolute_difference_as_percent_of_the_mean_size": 24.8, "mean_absolute_difference_in_changes_between_members_as_percent_of_their_mean_size": 27.0}}}, {"quantity": "activation energy of that mover's dilute flux in the easiest direction less the perfect crystal's, in eV (with the segregation energy counted)", "methods_and_checks": ["r²SCAN forms and saddles in the DFT code, from a learned potential's search, with the other methods as single points on those structures, scaled to their own lattices. They're at 0 K, with one defect in a small periodic cell. Each migration barrier counts from the lowest state in its own cell, so a boundary that binds the mover can have a higher one than the crystal and still carry more. A migration barrier leaves out the cost of forming the defect. Antisites weren't sought beside a guest, while one of the host's own defects stands for any small group that was found with that atom less or more. Too few measurements could be compared to pass or fail our migration barriers in conducting compounds. The mean error of r²SCAN was 1.56 eV for 3 loosely measured activation energies of guests in films of TiN (205% of their size, with all of ours too high). Such measurements disagree widely, and a film may have open gaps between its grains. The perfect crystal's energy, from which a segregation energy counts, is corrected to a cell of 432 sites, by a method's own change there, or else by that of r²SCAN (or RPBE, for RPBE+D4). In MoSi2 and WSi2 a defect's energy can converge slowly with the cell's size. So a weak binding's sign may differ at a lower coverage. "], "members": [{"member": "(103)[010] symmetric tilt boundary", "r²SCAN": -1.53, "PBEsol": -1.32, "RPBE": -1.32}, {"member": "(211) twin boundary", "r²SCAN": -1.92, "PBEsol": -1.53, "RPBE": -1.5}, {"member": "(112)[1-10] symmetric tilt boundary", "r²SCAN": -1.43, "PBEsol": -1.22, "RPBE": -1.15}, {"member": "(114)[1-10] symmetric tilt boundary", "r²SCAN": -1.7, "PBEsol": -1.44, "RPBE": -1.42}], "agreement": {"margin": 0.05, "all methods": {"on_each_member's_sign": {"agree": 4, "disagree": 0}, "on_each_pair's_order": {"agree": 6, "disagree": 0}}, "PBEsol against r²SCAN": {"on_each_member's_sign": {"agree": 4, "disagree": 0}, "on_each_pair's_order": {"agree": 6, "disagree": 0}, "mean_difference": 0.267, "mean_absolute_difference_as_percent_of_the_mean_size": 16.3, "mean_absolute_difference_in_changes_between_members_as_percent_of_their_mean_size": 36.0}, "RPBE against r²SCAN": {"on_each_member's_sign": {"agree": 4, "disagree": 0}, "on_each_pair's_order": {"agree": 6, "disagree": 0}, "mean_difference": 0.297, "mean_absolute_difference_as_percent_of_the_mean_size": 18.1, "mean_absolute_difference_in_changes_between_members_as_percent_of_their_mean_size": 38.4}}}]}